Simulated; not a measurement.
{"material": "Pnma Cd₂GeAs₄(100) on R-3m Bi₂GeTe₄(0001)", "family": "junctions of semiconductors and insulators", "design": {"substrate": "Bi2GeTe4", "film": "Cd2GeAs4", "fit": 1}, "method": "One abrupt interface between two stoichiometric slabs in vacuum, at 0 K, with the film strained to the substrate. Indices are on the axes of each space group's standard setting. Each crystal was relaxed beforehand in r²SCAN+rVV10 in VASP. The learned potential PET-MAD ranked its faces and endings, and with D3 chose the arrangement, and but for magnetic metals and some other magnets set the film's thinning and inner displacements and each slab's far face, which DFT holds as they are. r²SCAN+rVV10 in our DFT code (PAW, 480 eV, dipole correction) relaxed up to 6 Å on each side of the interface, and the same atoms of each slab alone, for up to three pairs of endings. The values are those of the pair with the highest work of separation less the cost of its two cuts, which is the potential's less what the bare slabs gain in DFT. Band edges are those of the unstrained bulk crystals in HSE06, plus any spin–orbit shift, lined up by the atoms' potentials in each slab's middle, and followed to the interface along any field there. The spin–orbit shifts of Bi₂GeTe₄ are HSE06's own, on that build. They're how far the whole zone's edges move, against the mean potential, when the coupling is turned on. The spin–orbit shifts of Cd₂GeAs₄ are from r²SCAN in VASP.", "check_against_measurements": {"summary": "The valence offsets were compared with published measurements on 103 pairs, whatever face was measured, and the conduction offsets on 40, many of them derived from measured gaps. They were 0.91 and 0.93 eV off (root mean square). Half of the valence offsets were within 0.38 eV, but 19 missed by over 1 eV, and the worst by 3.9 eV. Sorted afterwards, those with a face that is said to be made neutral by a partly filled plane, or with a warning of a field, did no better than predicting no change, and those with a gap of over 6 eV were about 1.2 eV off. The work and the dipole are unchecked. About a fifth of the library was added after this comparison: most of its magnets, ordered alloys and semimetals, every crystal of over 24 atoms, and those with Pr, Nd or a noble gas.", "properties": {"valence offset": {"bar": "missed, with a mean error in a change of 0.92 eV, against a bar of 0.35 and 1.76 for predicting no change", "least_change_taken_as_resolved": "0.95 eV"}, "conduction offset": {"bar": "missed, with a mean error in a change of 0.70 eV, against a bar of 0.35 and 1.42 for predicting no change", "least_change_taken_as_resolved": "0.95 eV"}}}, "known_limit": "Our DFT code often warns that a k-mesh, which is shifted off Γ, lacks the crystal's symmetry. For 107 bulk crystals with that warning, the HSE06 gaps were within 0.1 eV of VASP's. Its effect on the slabs is untested.", "warnings": ["Only those faces of Cd₂GeAs₄ that have small cells were tried, so it may have one of lower energy.", "Nothing tests how far the two crystals would react in time, or whether this interface could be grown. Other faces, endings or oxygen contents can give very different values."], "caution": "Some of these results are doubtful; see the notes after them.", "substrate": {"formula": "Bi2GeTe4", "space_group": "R-3m", "lattice_lengths_A": [4.333, 4.333, 42.277], "face": "(0001)", "cells_in_the_ending": 1, "outer_planes_before_relaxing": "Te, Bi at 1.7 Å", "on_the_relaxed_bare_face": "each element's outermost atom lies at a depth of 0.0 Å for Te, 1.7 Å for Bi and 5.5 Å for Ge", "hse06_gap_eV": 0.11, "r2scan_rvv10_gap_without_spin_orbit_coupling_eV": 0.88, "spin_orbit_coupling_included": true, "bare_ionisation_energy_eV": 5.12, "bare_electron_affinity_eV": 5.01}, "film": {"formula": "Cd2GeAs4", "space_group": "Pnma", "lattice_lengths_A": [7.23, 7.416, 12.73], "face": "(100)", "cells_in_the_ending": 1, "outer_planes_before_relaxing": "Cd₂GeAs₂, As₂ at 0.5 Å, GeAs₂ at 1.2 Å, Cd₂As₂ at 1.5 Å", "on_the_relaxed_bare_face": "each element's outermost atom lies at a depth of 0.0 Å for As, 0.3 Å for Ge and 1.0 Å for Cd", "note": "The lattice lengths are the unstrained crystal's, and the bare levels the strained film's.", "hse06_gap_eV": 0.73, "r2scan_rvv10_gap_without_spin_orbit_coupling_eV": 0.57, "spin_orbit_coupling_included": true, "bare_ionisation_energy_eV": 5.07, "bare_electron_affinity_eV": 4.34}, "fit": "1 cell of Cd₂GeAs₄(100) on 6 of Bi₂GeTe₄(0001), with [010] along [10-10], in 97.5 Å² and 182 atoms; the film is strained by +2.1% and +1.2% in the plane and −1.0% along its normal", "values": {"valence_offset_eV": null, "conduction_offset_eV": null, "work_of_separation_J_per_m2": 0.32, "shortest_distance_across_A": 2.73, "interface_dipole_eV": null, "alignment": null}, "standard_errors": {}, "definitions": {"valence_offset_eV": "The film's valence edge less the substrate's.", "conduction_offset_eV": "The film's conduction edge less the substrate's.", "work_of_separation_J_per_m2": "The energy to part the interface into two relaxed slabs, with the film still strained.", "shortest_distance_across_A": "The shortest distance between an atom of the substrate and one of the film.", "interface_dipole_eV": "How far joining raises the film's levels against the substrate's, from where a common vacuum level puts them."}, "search": ["the learned potential PET-MAD, with D3's dispersion, relaxed 32 placings, and has a work of separation of 0.45 J/m² for this one", "Bi₂GeTe₄ ends, before relaxing and in one cell of its face, in Te, Bi at 1.7 Å", "Cd₂GeAs₄ ends, before relaxing and in one cell of its face, in Cd₂GeAs₂, As₂ at 0.5 Å, GeAs₂ at 1.2 Å, Cd₂As₂ at 1.5 Å"], "other_endings": [], "bonding": "shortest distance across 2.73 Å (As–Te, the film's atom first); contacts within 1.17 times their covalent radii and 0.7 Å of both atoms' shortest: As–Te 1.0 per nm² at 2.73 Å, Ge–Te 1.0 per nm² at 2.79 Å, Cd–Te 1.0 per nm² at 3.24 Å", "structure": {"cell_A": [[0.0, 7.504, 0.0], [-12.998, 0.0, 0.0], [0.0, 0.0, 64.0]], "symbols": "Te Bi Te Ge Te Bi Te Te Bi Te Ge Te Bi Te Te Bi Te Ge Te Bi Te Te Bi Te Ge Te Bi Te Te Bi Te Ge Te Bi Te Te Bi Te Ge Te Bi Te Te Bi Te Ge Te Bi Te Te Bi Te Ge Te Bi Te Te Bi Te Ge Te Bi Te Te Bi Te Ge Te Bi Te Te Bi Te Ge Te Bi Te Te Bi Te Ge Te Bi Te As As Cd Cd Ge As As As As Ge Cd Cd As As As As Cd Cd Ge As As As As Ge Cd Cd As As As As Cd Cd Ge As As As As Ge Cd Cd As As As As Cd Cd Ge As As As As Ge Cd Cd As As As As Cd Cd Ge As As As As Ge Cd Cd As As As As Cd Cd Ge As As As As Ge Cd Cd As As As As Cd Cd Ge As As As As Ge Cd Cd As As", "substrate_atoms": 84, "positions_from_the_learned_potential_A": [[-6.5, 1.25, 6.62], [-10.83, 3.75, 8.36], [-8.66, 2.5, 10.47], [-6.5, 1.25, 12.11], [-10.83, 3.75, 13.75], [-8.67, 2.5, 15.85], [-6.5, 1.25, 17.59], [-6.5, 3.75, 20.71], [-8.67, 2.5, 22.46], [-6.5, 1.25, 24.55], [-8.67, 0.0, 26.2], [-8.69, 2.45, 27.92], [-6.56, 1.3, 29.95], [-8.69, 7.5, 31.71], [-8.66, 5.0, 6.62], [-12.99, 0.0, 8.36], [-10.83, 6.26, 10.47], [-8.67, 5.0, 12.11], [-13.0, 7.5, 13.75], [-10.83, 6.25, 15.85], [-8.67, 5.0, 17.59], [-8.67, 7.5, 20.71], [-10.83, 6.25, 22.46], [-8.67, 5.0, 24.55], [-10.83, 3.75, 26.2], [-10.83, 6.31, 27.83], [-8.58, 5.1, 29.88], [-10.79, 3.75, 31.72], [-2.16, 1.25, 6.62], [-6.49, 3.75, 8.36], [-4.33, 2.5, 10.47], [-2.17, 1.25, 12.11], [-6.5, 3.75, 13.75], [-4.33, 2.5, 15.85], [-2.17, 1.25, 17.59], [-2.17, 3.75, 20.71], [-4.33, 2.5, 22.46], [-2.17, 1.25, 24.55], [-4.33, 0.0, 26.2], [-4.31, 2.52, 27.91], [-2.18, 1.22, 29.96], [-4.4, 0.0, 31.84], [-4.33, 5.0, 6.62], [-8.66, 0.0, 8.36], [-6.5, 6.26, 10.47], [-4.33, 5.0, 12.11], [-8.67, 7.5, 13.75], [-6.5, 6.25, 15.85], [-4.33, 5.0, 17.59], [-4.33, 7.5, 20.71], [-6.5, 6.25, 22.46], [-4.33, 5.0, 24.55], [-6.5, 3.75, 26.2], [-6.5, 6.22, 27.86], [-4.34, 4.97, 29.92], [-6.54, 3.77, 31.62], [-10.83, 1.25, 6.62], [-2.16, 3.75, 8.36], [-13.0, 2.5, 10.47], [-10.83, 1.25, 12.11], [-2.17, 3.75, 13.75], [-13.0, 2.5, 15.85], [-10.83, 1.25, 17.59], [-10.83, 3.75, 20.71], [-13.0, 2.5, 22.46], [-10.83, 1.25, 24.55], [0.0, 0.0, 26.2], [-0.05, 2.5, 27.92], [-10.82, 1.16, 29.95], [-0.04, 7.5, 31.85], [-12.99, 5.0, 6.62], [-4.33, 0.0, 8.36], [-2.16, 6.26, 10.47], [-13.0, 5.0, 12.11], [-4.33, 7.5, 13.75], [-2.17, 6.25, 15.85], [-13.0, 5.0, 17.59], [-0.0, 7.5, 20.71], [-2.17, 6.25, 22.46], [-13.0, 5.0, 24.55], [-2.17, 3.75, 26.2], [-2.13, 6.25, 27.87], [-0.0, 4.96, 29.88], [-2.08, 3.76, 31.65], [-6.11, 7.49, 57.13], [-11.91, 7.5, 57.38], [-9.92, 1.53, 56.46], [-9.92, 5.95, 56.48], [-6.06, 3.74, 57.15], [-2.78, 5.56, 56.79], [-2.79, 1.93, 56.79], [-7.3, 5.64, 56.05], [-7.3, 1.83, 56.04], [-3.95, 7.49, 55.85], [-0.26, 1.75, 55.79], [-0.26, 5.74, 55.81], [-11.22, 3.74, 55.7], [-3.93, 3.75, 55.65], [-10.53, 0.02, 53.58], [-4.6, 7.47, 53.47], [-6.71, 1.74, 53.46], [-6.79, 5.79, 53.46], [-10.56, 3.74, 53.38], [-0.8, 5.55, 53.14], [-0.85, 1.93, 53.13], [-9.34, 5.7, 52.49], [-9.28, 1.8, 52.5], [-12.61, 0.0, 52.24], [-3.42, 1.99, 52.17], [-3.33, 5.47, 52.17], [-5.52, 3.79, 52.16], [-12.6, 3.73, 52.0], [-6.1, 7.48, 50.05], [-12.02, 0.04, 49.88], [-9.82, 1.73, 49.88], [-9.92, 5.75, 49.87], [-6.11, 3.76, 49.8], [-2.78, 5.56, 49.54], [-2.84, 1.95, 49.55], [-7.37, 5.69, 48.93], [-7.3, 1.79, 48.91], [-4.04, 7.49, 48.66], [-0.32, 2.02, 48.59], [-0.23, 5.5, 48.6], [-11.13, 3.7, 48.58], [-4.04, 3.77, 48.42], [-10.55, 0.02, 46.47], [-4.63, 7.45, 46.3], [-6.73, 1.74, 46.28], [-6.82, 5.77, 46.3], [-10.53, 3.74, 46.23], [-0.8, 5.54, 45.98], [-0.87, 1.93, 45.96], [-9.34, 5.7, 45.34], [-9.28, 1.8, 45.35], [-12.61, 0.0, 45.08], [-3.42, 1.99, 45.02], [-3.33, 5.47, 45.01], [-5.52, 3.79, 45.0], [-12.6, 3.73, 44.84], [-6.1, 7.48, 42.89], [-12.02, 0.04, 42.73], [-9.82, 1.73, 42.72], [-9.92, 5.75, 42.71], [-6.11, 3.76, 42.65], [-2.78, 5.56, 42.39], [-2.84, 1.95, 42.39], [-7.37, 5.69, 41.77], [-7.3, 1.79, 41.75], [-4.04, 7.49, 41.5], [-0.32, 2.02, 41.43], [-0.23, 5.5, 41.45], [-11.13, 3.7, 41.43], [-4.04, 3.77, 41.26], [-10.55, 0.02, 39.32], [-4.63, 7.45, 39.15], [-6.73, 1.74, 39.13], [-6.82, 5.77, 39.15], [-10.53, 3.74, 39.07], [-0.8, 5.54, 38.82], [-0.87, 1.93, 38.8], [-9.34, 5.69, 38.19], [-9.29, 1.81, 38.19], [-12.59, 7.5, 37.95], [-3.42, 1.99, 37.91], [-3.34, 5.45, 37.91], [-5.54, 3.77, 37.9], [-12.59, 3.73, 37.68], [-6.43, 7.5, 35.74], [-11.95, 0.0, 35.63], [-9.89, 1.83, 35.57], [-9.89, 5.68, 35.55], [-6.3, 3.75, 35.57], [-2.93, 5.55, 35.26], [-2.92, 1.93, 35.27], [-7.43, 5.65, 34.47], [-7.43, 1.86, 34.48], [-4.23, 7.5, 34.57], [-0.44, 1.85, 34.29], [-0.44, 5.64, 34.33], [-11.52, 3.75, 34.29], [-4.23, 3.73, 34.21]], "relaxed_positions_A": [[-6.5, 1.25, 6.62], [-10.83, 3.75, 8.36], [-8.66, 2.5, 10.47], [-6.5, 1.25, 12.11], [-10.83, 3.75, 13.75], [-8.67, 2.5, 15.85], [-6.5, 1.25, 17.59], [-6.5, 3.75, 20.71], [-8.67, 2.5, 22.46], [-6.5, 1.25, 24.55], [-8.67, 0.0, 26.2], [-8.69, 2.48, 27.86], [-6.53, 1.29, 29.91], [-8.65, 7.5, 31.66], [-8.66, 5.0, 6.62], [-12.99, 0.0, 8.36], [-10.83, 6.26, 10.47], [-8.67, 5.0, 12.11], [-13.0, 7.5, 13.75], [-10.83, 6.25, 15.85], [-8.67, 5.0, 17.59], [-8.67, 7.5, 20.71], [-10.83, 6.25, 22.46], [-8.67, 5.0, 24.55], [-10.83, 3.75, 26.2], [-10.83, 6.31, 27.82], [-8.63, 5.06, 29.86], [-10.79, 3.78, 31.77], [-2.16, 1.25, 6.62], [-6.49, 3.75, 8.36], [-4.33, 2.5, 10.47], [-2.17, 1.25, 12.11], [-6.5, 3.75, 13.75], [-4.33, 2.5, 15.85], [-2.17, 1.25, 17.59], [-2.17, 3.75, 20.71], [-4.33, 2.5, 22.46], [-2.17, 1.25, 24.55], [-4.33, 0.0, 26.2], [-4.3, 2.52, 27.87], [-2.16, 1.24, 29.94], [-4.39, 0.02, 31.81], [-4.33, 5.0, 6.62], [-8.66, 0.0, 8.36], [-6.5, 6.26, 10.47], [-4.33, 5.0, 12.11], [-8.67, 7.5, 13.75], [-6.5, 6.25, 15.85], [-4.33, 5.0, 17.59], [-4.33, 7.5, 20.71], [-6.5, 6.25, 22.46], [-4.33, 5.0, 24.55], [-6.5, 3.75, 26.2], [-6.47, 6.25, 27.83], [-4.35, 5.01, 29.9], [-6.52, 3.78, 31.6], [-10.83, 1.25, 6.62], [-2.16, 3.75, 8.36], [-13.0, 2.5, 10.47], [-10.83, 1.25, 12.11], [-2.17, 3.75, 13.75], [-13.0, 2.5, 15.85], [-10.83, 1.25, 17.59], [-10.83, 3.75, 20.71], [-13.0, 2.5, 22.46], [-10.83, 1.25, 24.55], [0.0, 0.0, 26.2], [-0.01, 2.53, 27.88], [-10.8, 1.23, 29.98], [-0.03, 7.53, 31.8], [-12.99, 5.0, 6.62], [-4.33, 0.0, 8.36], [-2.16, 6.26, 10.47], [-13.0, 5.0, 12.11], [-4.33, 7.5, 13.75], [-2.17, 6.25, 15.85], [-13.0, 5.0, 17.59], [0.0, 7.5, 20.71], [-2.17, 6.25, 22.46], [-13.0, 5.0, 24.55], [-2.17, 3.75, 26.2], [-2.13, 6.28, 27.85], [0.02, 4.95, 29.88], [-2.1, 3.78, 31.63], [-6.14, 7.48, 57.19], [-11.94, 7.49, 57.45], [-9.95, 1.52, 56.53], [-9.95, 5.94, 56.54], [-6.09, 3.73, 57.22], [-2.81, 5.55, 56.86], [-2.82, 1.92, 56.85], [-7.33, 5.64, 56.11], [-7.33, 1.82, 56.11], [-3.98, 7.49, 55.91], [-0.29, 1.74, 55.86], [-0.29, 5.73, 55.87], [-11.25, 3.73, 55.76], [-3.96, 3.74, 55.71], [-10.56, 0.01, 53.65], [-4.63, 7.46, 53.54], [-6.74, 1.73, 53.53], [-6.82, 5.78, 53.52], [-10.59, 3.73, 53.45], [-0.83, 5.54, 53.2], [-0.88, 1.92, 53.19], [-9.37, 5.7, 52.56], [-9.31, 1.79, 52.57], [-12.64, -0.01, 52.3], [-3.45, 1.98, 52.24], [-3.36, 5.47, 52.23], [-5.55, 3.78, 52.22], [-12.63, 3.72, 52.06], [-6.13, 7.48, 50.11], [-12.05, 0.03, 49.95], [-9.85, 1.72, 49.94], [-9.95, 5.74, 49.93], [-6.14, 3.75, 49.87], [-2.81, 5.55, 49.61], [-2.87, 1.94, 49.61], [-7.4, 5.68, 48.99], [-7.33, 1.78, 48.97], [-4.06, 7.49, 48.72], [-0.35, 2.01, 48.65], [-0.26, 5.49, 48.67], [-11.16, 3.7, 48.65], [-4.07, 3.76, 48.48], [-10.57, 0.01, 46.54], [-4.65, 7.44, 46.37], [-6.76, 1.73, 46.35], [-6.85, 5.76, 46.37], [-10.56, 3.73, 46.29], [-0.83, 5.53, 46.04], [-0.9, 1.92, 46.02], [-9.37, 5.7, 45.4], [-9.31, 1.79, 45.41], [-12.64, -0.01, 45.15], [-3.45, 1.98, 45.08], [-3.36, 5.47, 45.07], [-5.55, 3.78, 45.07], [-12.63, 3.72, 44.91], [-6.13, 7.48, 42.96], [-12.05, 0.03, 42.79], [-9.85, 1.72, 42.79], [-9.95, 5.74, 42.78], [-6.14, 3.75, 42.71], [-2.81, 5.55, 42.45], [-2.87, 1.94, 42.46], [-7.4, 5.68, 41.84], [-7.33, 1.78, 41.82], [-4.06, 7.49, 41.57], [-0.35, 2.01, 41.5], [-0.26, 5.49, 41.51], [-11.16, 3.7, 41.49], [-4.07, 3.76, 41.33], [-10.57, 0.01, 39.38], [-4.65, 7.44, 39.21], [-6.76, 1.73, 39.19], [-6.85, 5.76, 39.21], [-10.56, 3.73, 39.14], [-0.83, 5.53, 38.89], [-0.9, 1.92, 38.87], [-9.37, 5.7, 38.25], [-9.33, 1.79, 38.26], [-12.62, 7.5, 37.99], [-3.45, 2.03, 38.0], [-3.38, 5.41, 38.0], [-5.61, 3.77, 37.91], [-12.64, 3.72, 37.75], [-6.46, 7.48, 35.8], [-11.98, -0.01, 35.66], [-9.88, 1.81, 35.62], [-9.89, 5.69, 35.6], [-6.33, 3.73, 35.58], [-2.97, 5.52, 35.34], [-2.96, 1.92, 35.34], [-7.45, 5.66, 34.5], [-7.46, 1.81, 34.5], [-4.27, 7.48, 34.59], [-0.48, 1.87, 34.42], [-0.47, 5.56, 34.52], [-11.54, 3.72, 34.4], [-4.22, 3.71, 34.23]], "largest_force_eV_per_A": 0.032}, "notes_on_the_results": {"warnings": ["Spin–orbit coupling may close or invert Bi₂GeTe₄'s gap, so its edges may be out by a few tenths of an eV.", "The slab of Cd₂GeAs₄ carries a field. The values are less sure for that.", "Alone, the slab of Cd₂GeAs₄ has states deep in its gap, as a face that isn't fully reconstructed does. Its bare levels, the dipole and the work may therefore be far from a real surface's, and so may the line-up where the crystals hardly bond.", "The comparison with measurements had no search of the whole zone, and took every spin–orbit shift from r²SCAN, so it doesn't test how the edges of Bi₂GeTe₄ and Cd₂GeAs₄ are found here."], "why_null": "Values of valence_offset_eV, conduction_offset_eV, interface_dipole_eV and alignment that aren't known to be sound are left out."}, "run_times": ["structure search with the learned potential PET-MAD and D3 (182 atoms): 360 s on 16 vCPUs (AMD EPYC).", "r²SCAN+rVV10 potentials and edges of a bulk crystal in our DFT code, 2 runs (7 to 28 atoms): 7 to 20 s each on 16 vCPUs (AMD EPYC).", "HSE06 band edges of a bulk crystal in our DFT code (7 atoms): 14 s on 16 vCPUs (AMD EPYC).", "HSE06 band edges of a bulk crystal in our DFT code (28 atoms): 53 s on 60 vCPUs (AMD EPYC).", "r²SCAN+rVV10 relaxation of a slab in our DFT code, 3 runs (84 to 182 atoms): 103 to 816 s each on 16 vCPUs (Intel Xeon).", "r²SCAN+rVV10 single point of a slab in our DFT code, 3 runs (84 to 182 atoms): 163 to 988 s each on 16 vCPUs (Intel Xeon).", "HSE06 band edges of Bi₂GeTe₄, at listed points and over the zone, in our DFT code (7 atoms): 21 s on 16 vCPUs (Intel Xeon).", "HSE06 band edges of Bi₂GeTe₄ over the zone, without and with spin–orbit coupling, each started from r²SCAN, in our DFT code (7 atoms): 93 s on 16 vCPUs (Intel Xeon).", "HSE06 band edges of Cd₂GeAs₄, at listed points and over the zone, in our DFT code (28 atoms): 30 s on 16 vCPUs (AMD EPYC)."]}